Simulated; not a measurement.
{"formula": "Sc8RhIn3", "space_group": "P6_3mc", "property": "magnetic ground state among collinear orders", "method": {"name": "r²SCAN", "program": "dft", "known_error": "On metals with no moment on V to Ni or in an f shell in our tests, it told rightly whether a magnet has a net moment or is an antiferromagnet in 4 of 7, gave moments to 7 of 18 that have no magnetic order, and made weak magnets' moments several times too large. Its competing phases and elements may have used any of our builds. Put on one zero, their energies agreed within 0.13 meV per atom in nine of ten, but about one magnetic run in fifty ended in another state."}, "values": {"magnetic_order": "none", "kind_of_order_is_decided_in_this_method": true, "net_moment_μB_per_formula_unit": 0.0}, "structure": {"cell": {"a": 9.783, "c": 6.487}, "sites": [["Sc", "2a", 0, 0, 0], ["Sc", "2b", "1/3", "2/3", 0.1139], ["Sc", "6c", 0.1773, 0.8227, 0.7744], ["Sc", "6c", 0.4722, 0.5278, 0.4912], ["Rh", "2b", "1/3", "2/3", 0.7132], ["In", "6c", 0.1634, 0.8366, 0.2458]], "relaxed_in": "r²SCAN", "starting_structure": "a guess, made by putting other elements into another crystal's structure, and relaxing or resizing it with learned potentials"}, "ground_state": {"method": "r²SCAN", "program": "dft", "energy_above_hull_meV_per_atom": 0}, "notes_on_the_results": {"notes": ["No lower state came from starting with parallel or opposed spins."]}}